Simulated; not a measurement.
{"material": "Fm-3m Rb₂PtCl₆(111) on R-3m Bi₂Se₃(0001)", "family": "junctions of semiconductors and insulators", "design": {"substrate": "Bi2Se3", "film": "Rb2PtCl6", "fit": 1}, "method": "One abrupt interface between two stoichiometric slabs in vacuum, at 0 K, with the film strained to the substrate. Indices are on the axes of each space group's standard setting. Each crystal was relaxed beforehand in r²SCAN+rVV10 in VASP. The learned potential PET-MAD ranked its faces and endings, and with D3 chose the arrangement, and but for magnetic metals and some other magnets set the film's thinning and inner displacements and each slab's far face, which DFT holds as they are. r²SCAN+rVV10 in our DFT code (PAW, 480 eV, dipole correction) relaxed up to 6 Å on each side of the interface, and the same atoms of each slab alone, for up to three pairs of endings. The values are those of the pair with the highest work of separation less the cost of its two cuts, which is the potential's less what the bare slabs gain in DFT. Band edges are those of the unstrained bulk crystals in HSE06, plus any spin–orbit shift, lined up by the atoms' potentials in each slab's middle, and followed to the interface along any field there. The spin–orbit shifts of Bi₂Se₃ are HSE06's own, on that build. They're how far the whole zone's edges move, against the mean potential, when the coupling is turned on. The spin–orbit shifts of Rb₂PtCl₆ are from r²SCAN in VASP.", "check_against_measurements": {"summary": "The valence offsets were compared with published measurements on 103 pairs, whatever face was measured, and the conduction offsets on 40, many of them derived from measured gaps. They were 0.91 and 0.93 eV off (root mean square). Half of the valence offsets were within 0.38 eV, but 19 missed by over 1 eV, and the worst by 3.9 eV. Sorted afterwards, those with a face that is said to be made neutral by a partly filled plane, or with a warning of a field, did no better than predicting no change, and those with a gap of over 6 eV were about 1.2 eV off. The work and the dipole are unchecked. About a fifth of the library was added after this comparison: most of its magnets, ordered alloys and semimetals, every crystal of over 24 atoms, and those with Pr, Nd or a noble gas.", "properties": {"valence offset": {"bar": "missed, with a mean error in a change of 0.92 eV, against a bar of 0.35 and 1.76 for predicting no change", "least_change_taken_as_resolved": "0.95 eV"}, "conduction offset": {"bar": "missed, with a mean error in a change of 0.70 eV, against a bar of 0.35 and 1.42 for predicting no change", "least_change_taken_as_resolved": "0.95 eV"}}}, "known_limit": "Our DFT code often warns that a k-mesh, which is shifted off Γ, lacks the crystal's symmetry. For 107 bulk crystals with that warning, the HSE06 gaps were within 0.1 eV of VASP's. Its effect on the slabs is untested.", "warnings": ["Nothing tests how far the two crystals would react in time, or whether this interface could be grown. Other faces, endings or oxygen contents can give very different values."], "caution": "Some of these results are doubtful; see the notes after them.", "substrate": {"formula": "Bi2Se3", "space_group": "R-3m", "lattice_lengths_A": [4.148, 4.148, 29.205], "face": "(0001)", "cells_in_the_ending": 1, "outer_planes_before_relaxing": "Se, Bi at 1.6 Å", "on_the_relaxed_bare_face": "each element's outermost atom lies at a depth of 0.0 Å for Se and 1.5 Å for Bi", "hse06_gap_eV": null, "r2scan_rvv10_gap_without_spin_orbit_coupling_eV": 0.57, "spin_orbit_coupling_included": true, "bare_ionisation_energy_eV": null, "bare_electron_affinity_eV": null}, "film": {"formula": "Rb2PtCl6", "space_group": "Fm-3m", "lattice_lengths_A": [9.836, 9.836, 9.836], "face": "(111)", "cells_in_the_ending": 1, "outer_planes_before_relaxing": "RbCl₃, Pt at 1.4 Å, RbCl₃ at 2.8 Å", "on_the_relaxed_bare_face": "each element's outermost atom lies at a depth of 0.0 Å for Cl, 0.2 Å for Rb and 1.3 Å for Pt", "note": "The lattice lengths are the unstrained crystal's, and the bare levels the strained film's.", "hse06_gap_eV": 3.01, "r2scan_rvv10_gap_without_spin_orbit_coupling_eV": 2.03, "spin_orbit_coupling_included": true, "bare_ionisation_energy_eV": 7.44, "bare_electron_affinity_eV": 4.42}, "fit": "1 cell of Rb₂PtCl₆(111) on 3 of Bi₂Se₃(0001), with [1-10] along [10-10], in 44.7 Å² and 81 atoms; the film is strained by +3.3% and +3.3% in the plane and −1.8% along its normal", "values": {"valence_offset_eV": null, "conduction_offset_eV": null, "work_of_separation_J_per_m2": 0.22, "shortest_distance_across_A": 3.4, "interface_dipole_eV": -0.17, "alignment": null}, "standard_errors": {}, "definitions": {"valence_offset_eV": "The film's valence edge less the substrate's.", "conduction_offset_eV": "The film's conduction edge less the substrate's.", "work_of_separation_J_per_m2": "The energy to part the interface into two relaxed slabs, with the film still strained.", "shortest_distance_across_A": "The shortest distance between an atom of the substrate and one of the film.", "interface_dipole_eV": "How far joining raises the film's levels against the substrate's, from where a common vacuum level puts them."}, "search": ["the learned potential PET-MAD, with D3's dispersion, relaxed 32 placings, and has a work of separation of 0.23 J/m² for this one", "Bi₂Se₃ ends, before relaxing and in one cell of its face, in Se, Bi at 1.6 Å", "Rb₂PtCl₆ ends, before relaxing and in one cell of its face, in RbCl₃, Pt at 1.4 Å, RbCl₃ at 2.8 Å"], "other_endings": [], "bonding": "shortest distance across 3.40 Å (Rb–Se, the film's atom first); contacts within 1.17 times their covalent radii and 0.7 Å of both atoms' shortest: Rb–Se 2.2 per nm² at 3.40 Å", "structure": {"cell_A": [[0.0, 7.184, 0.0], [-6.221, -3.592, 0.0], [0.0, 0.0, 64.0]], "symbols": "Se Bi Se Bi Se Se Bi Se Bi Se Se Bi Se Bi Se Se Bi Se Bi Se Se Bi Se Bi Se Se Bi Se Bi Se Se Bi Se Bi Se Se Bi Se Bi Se Se Bi Se Bi Se Rb Cl Cl Cl Pt Cl Cl Cl Rb Rb Cl Cl Cl Pt Cl Cl Cl Rb Rb Cl Cl Cl Pt Cl Cl Cl Rb Rb Cl Cl Cl Pt Cl Cl Cl Rb", "substrate_atoms": 45, "positions_from_the_learned_potential_A": [[-2.07, 3.6, 7.52], [-2.07, 1.2, 9.06], [-4.14, 2.4, 11.0], [-4.15, 0.0, 12.92], [-2.07, 1.2, 14.47], [-4.15, 2.39, 17.22], [-4.15, 0.0, 18.78], [-2.07, 1.2, 20.72], [-4.15, 2.39, 22.65], [-4.15, 0.0, 24.21], [-2.07, 1.2, 26.96], [-4.15, 2.39, 28.51], [-4.15, -0.01, 30.41], [-2.08, 1.22, 32.37], [-4.15, 2.39, 33.93], [-4.14, 0.01, 7.52], [-4.14, -2.39, 9.06], [-6.22, -1.19, 11.0], [-0.0, 0.0, 12.92], [-4.15, -2.39, 14.47], [-0.0, 2.39, 17.22], [-0.0, 0.0, 18.78], [-4.15, -2.39, 20.72], [-0.0, 2.39, 22.65], [-6.22, -3.59, 24.21], [-4.15, -2.39, 26.96], [-0.0, 2.39, 28.51], [-0.0, 0.0, 30.41], [-4.19, -2.41, 32.37], [-0.0, 2.39, 33.91], [-6.21, -3.59, 7.52], [-6.22, 1.2, 9.06], [-2.07, -1.19, 11.0], [-2.07, 3.59, 12.92], [-6.22, 1.2, 14.47], [-2.07, -1.2, 17.22], [-2.07, 3.59, 18.78], [-0.0, 4.79, 20.72], [-2.07, -1.2, 22.65], [-2.07, 3.59, 24.21], [-0.0, 4.79, 26.96], [-2.07, -1.2, 28.51], [-2.07, 3.59, 30.41], [-6.2, 1.17, 32.37], [-2.08, -1.2, 33.85], [-4.21, 2.34, 56.31], [-1.01, 4.02, 56.48], [-1.02, 0.68, 56.48], [-4.35, -1.25, 56.48], [-0.05, 2.35, 55.15], [-5.33, -2.9, 53.79], [-5.32, 0.4, 53.79], [-1.96, 2.35, 53.79], [-2.12, 5.94, 53.73], [-0.06, 2.34, 50.89], [-3.08, 0.42, 50.85], [-3.1, 4.28, 50.85], [-0.21, 5.93, 50.85], [-2.13, 5.94, 49.52], [-1.18, 4.27, 48.19], [-1.16, 0.41, 48.19], [-4.05, -1.24, 48.19], [-4.2, 2.35, 48.15], [-2.13, 5.94, 45.32], [-5.16, 4.02, 45.28], [-5.17, 0.68, 45.28], [-2.28, 2.34, 45.27], [-4.21, 2.35, 43.95], [-3.25, 0.68, 42.62], [-3.24, 4.01, 42.61], [-6.13, 2.35, 42.61], [-0.06, 2.35, 42.57], [-4.2, 2.34, 39.75], [-0.98, 3.99, 39.68], [-1.0, 0.71, 39.66], [-4.37, -1.25, 39.68], [-0.04, 2.35, 38.29], [-5.29, -2.9, 36.96], [-5.29, 0.44, 36.98], [-1.96, 2.36, 36.96], [-2.12, 5.93, 37.28]], "relaxed_positions_A": [[-2.07, 3.6, 7.52], [-2.07, 1.2, 9.06], [-4.14, 2.4, 11.0], [-4.15, 0.0, 12.92], [-2.07, 1.2, 14.47], [-4.15, 2.39, 17.22], [-4.15, 0.0, 18.78], [-2.07, 1.2, 20.72], [-4.15, 2.39, 22.65], [-4.15, 0.0, 24.21], [-2.07, 1.2, 26.96], [-4.15, 2.39, 28.51], [-4.15, -0.01, 30.45], [-2.07, 1.23, 32.37], [-4.15, 2.39, 33.95], [-4.14, 0.01, 7.52], [-4.14, -2.39, 9.06], [-6.22, -1.19, 11.0], [0.0, 0.0, 12.92], [-4.15, -2.39, 14.47], [0.0, 2.39, 17.22], [0.0, 0.0, 18.78], [-4.15, -2.39, 20.72], [0.0, 2.39, 22.65], [-6.22, -3.59, 24.21], [-4.15, -2.39, 26.96], [0.0, 2.39, 28.51], [-0.01, 0.0, 30.45], [-4.18, -2.41, 32.37], [-0.0, 2.39, 33.91], [-6.21, -3.59, 7.52], [-6.22, 1.2, 9.06], [-2.07, -1.19, 11.0], [-2.07, 3.59, 12.92], [-6.22, 1.2, 14.47], [-2.07, -1.2, 17.22], [-2.07, 3.59, 18.78], [0.0, 4.79, 20.72], [-2.07, -1.2, 22.65], [-2.07, 3.59, 24.21], [0.0, 4.79, 26.96], [-2.07, -1.2, 28.51], [-2.07, 3.59, 30.45], [-6.2, 1.18, 32.37], [-2.08, -1.2, 33.87], [-4.2, 2.34, 56.28], [-1.0, 4.02, 56.46], [-1.01, 0.69, 56.46], [-4.34, -1.25, 56.46], [-0.05, 2.35, 55.13], [-5.32, -2.89, 53.77], [-5.31, 0.41, 53.77], [-1.95, 2.35, 53.77], [-2.12, 5.94, 53.71], [-0.05, 2.35, 50.87], [-3.07, 0.43, 50.83], [-3.09, 4.28, 50.83], [-0.2, 5.93, 50.83], [-2.12, 5.94, 49.5], [-1.17, 4.27, 48.17], [-1.15, 0.42, 48.17], [-4.04, -1.24, 48.17], [-4.19, 2.35, 48.13], [-2.12, 5.94, 45.3], [-5.15, 4.02, 45.26], [-5.16, 0.69, 45.26], [-2.27, 2.34, 45.25], [-4.2, 2.35, 43.93], [-3.24, 0.68, 42.6], [-3.23, 4.01, 42.59], [-6.12, 2.36, 42.59], [-0.05, 2.35, 42.55], [-4.19, 2.35, 39.7], [-0.99, 4.0, 39.7], [-1.0, 0.7, 39.69], [-4.36, -1.25, 39.7], [-0.04, 2.35, 38.34], [-5.3, -2.9, 37.01], [-5.29, 0.43, 37.02], [-1.96, 2.36, 37.01], [-2.12, 5.93, 37.27]], "largest_force_eV_per_A": 0.047}, "notes_on_the_results": {"warnings": ["Over the whole zone, and with spin–orbit coupling, HSE06 leaves Bi₂Se₃ next to no gap, so it has no band edges to line up."], "why_null": "Values of hse06_gap_eV, bare_ionisation_energy_eV, bare_electron_affinity_eV, valence_offset_eV, conduction_offset_eV and alignment that aren't known to be sound are left out."}, "run_times": ["structure search with the learned potential PET-MAD and D3 (81 atoms): 188 s on 16 vCPUs (AMD EPYC).", "r²SCAN+rVV10 potentials and edges of a bulk crystal in our DFT code, 2 runs (5 to 9 atoms): 10 to 17 s each on 16 vCPUs (Intel Xeon).", "HSE06 band edges of a bulk crystal in our DFT code, 2 runs (5 to 9 atoms): 9 s each on 16 vCPUs (AMD EPYC).", "r²SCAN+rVV10 relaxation of a slab in our DFT code, 3 runs (36 to 81 atoms): 60 to 247 s each on 16 vCPUs (AMD EPYC).", "r²SCAN+rVV10 single point of a slab in our DFT code, 3 runs (36 to 81 atoms): 19 to 92 s each on 16 vCPUs (AMD EPYC, Intel Xeon).", "HSE06 band edges of Bi₂Se₃, at listed points and over the zone, in our DFT code (5 atoms): 15 s on 16 vCPUs (AMD EPYC).", "HSE06 band edges of Bi₂Se₃ over the zone, without and with spin–orbit coupling, each started from r²SCAN, in our DFT code (5 atoms): 351 s on 16 vCPUs (Intel Xeon).", "HSE06 band edges of Rb₂PtCl₆, at listed points and over the zone, in our DFT code (9 atoms): 16 s on 16 vCPUs (AMD EPYC)."]}